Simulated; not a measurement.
{"series": "The clean faces of CoSi in P2_13 (198)", "what_changes": "the face and its ending", "about": "These values are gathered from the members' own records, and the series may have further members that aren't given here. A pair of members is compared in the methods that have both. The methods disagree on it if two put it in opposite orders, each by more than any stated margin, and it's otherwise too close to tell if one is within that margin. Signs are counted likewise. A percentage is null where the mean size is within the margin. Agreement between methods doesn't show that they're right.", "quantities": [{"quantity": "the surface energy, in J/m²", "methods_and_checks": ["Plane-wave PAW DFT, with no Hubbard U or spin–orbit coupling. rev-vdW-DF2 made the structures, and the other functionals are single points on those. Each energy had a search for lower electronic states, and is extrapolated to no smearing. optB88-vdW is close kin to rev-vdW-DF2, so their agreement shows little, and RPBE has no dispersion, which leaves layered and molecular crystals strained or unbound. Each slab is at least 12 Å thick, with the same ending on both sides and its middle held, and was shaken and relaxed in the face's smallest cell, so no larger reconstruction was searched. optB88-vdW and RPBE have spin on a slab only where rev-vdW-DF2 found a moment. Only up to nine faces with the smallest cells were tried, and none whose two sides can't be alike. Surface energies are at the middle of the range of chemical potentials, whose limits are where the film lies beside its neighbours among the solids that were calculated, by each functional's static energies. The indices are those of a cell with sides of 4.419, 4.419 and 4.419 Å. These surface energies and work functions haven't been checked against measurements."], "members": [{"member": "(100), ending 2, whose outer planes as cut, with their depths in Å, are Co 0.0; Si 0.1; CoSi 0.9; Co 2.2", "rev-vdW-DF2": 2.16, "r²SCAN+rVV10": 2.33, "optB88-vdW": 1.95, "RPBE": 1.71}, {"member": "(110), ending 1, whose outer planes as cut, with their depths in Å, are Si 0.0; CoSi 0.6; Co 1.2; Co 1.5", "rev-vdW-DF2": 2.2, "r²SCAN+rVV10": 2.38, "optB88-vdW": 1.95, "RPBE": 1.77}, {"member": "(201), ending 5, whose outer planes as cut, with their depths in Å, are Si 0.0; Si 0.4; Si 0.6; Co 0.8", "rev-vdW-DF2": 2.2, "r²SCAN+rVV10": 2.42, "optB88-vdW": 1.99, "RPBE": 1.81}, {"member": "(310), ending 4, whose outer planes as cut, with their depths in Å, are Si 0.0; Co 0.1; Co 0.2; Si 0.3", "rev-vdW-DF2": 2.27, "r²SCAN+rVV10": 2.42, "optB88-vdW": 2.06, "RPBE": 1.82}, {"member": "(310), ending 5, whose outer planes as cut, with their depths in Å, are Co 0.0; Si 0.1; Si 0.3; Co 0.5", "rev-vdW-DF2": 2.27, "r²SCAN+rVV10": 2.43, "optB88-vdW": 2.05, "RPBE": 1.81}, {"member": "(210), ending 2, whose outer planes as cut, with their depths in Å, are CoSi 0.0; Co 0.2; Si 0.3; CoSi 0.4", "rev-vdW-DF2": 2.28, "r²SCAN+rVV10": 2.41, "optB88-vdW": 2.06, "RPBE": 1.82}, {"member": "(301), ending 3, whose outer planes as cut, with their depths in Å, are Si 0.0; Si 0.1; Si2 0.3; Co 0.6", "rev-vdW-DF2": 2.29, "r²SCAN+rVV10": 2.5, "optB88-vdW": 2.08, "RPBE": 1.9}, {"member": "(310), ending 1, whose outer planes as cut, with their depths in Å, are Si 0.0; Si 0.2; Co 0.3; Si 0.6", "rev-vdW-DF2": 2.33, "r²SCAN+rVV10": 2.55, "optB88-vdW": 2.11, "RPBE": 1.91}, {"member": "(110), ending 6, whose outer planes as cut, with their depths in Å, are Si 0.0; Si 0.4; CoSi 1.0; Co 1.6", "rev-vdW-DF2": 2.37, "r²SCAN+rVV10": 2.65, "optB88-vdW": 2.15, "RPBE": 1.97}, {"member": "(201), ending 4, whose outer planes as cut, with their depths in Å, are Si 0.0; Si 0.3; Si 0.6; Si 0.9", "rev-vdW-DF2": 2.38, "r²SCAN+rVV10": 2.66, "optB88-vdW": 2.18, "RPBE": 2.0}, {"member": "(110), ending 5, whose outer planes as cut, with their depths in Å, are CoSi 0.0; Si 0.6; Si 1.0; CoSi 1.6", "rev-vdW-DF2": 2.5, "r²SCAN+rVV10": 2.73, "optB88-vdW": 2.3, "RPBE": 2.1}, {"member": "(301), ending 2, whose outer planes as cut, with their depths in Å, are Co 0.0; Si 0.3; Si 0.4; Si2 0.6", "rev-vdW-DF2": 2.52, "r²SCAN+rVV10": 2.7, "optB88-vdW": 2.3, "RPBE": 2.09}, {"member": "(201), ending 3, whose outer planes as cut, with their depths in Å, are Co 0.0; Si 0.2; Si 0.4; Si 0.8", "rev-vdW-DF2": 2.54, "r²SCAN+rVV10": 2.73, "optB88-vdW": 2.32, "RPBE": 2.12}, {"member": "(301), ending 4, whose outer planes as cut, with their depths in Å, are Si 0.0; Si 0.1; Co 0.4; Co 0.6", "rev-vdW-DF2": 2.61, "r²SCAN+rVV10": 2.7, "optB88-vdW": 2.38, "RPBE": 2.14}, {"member": "(310), ending 2, whose outer planes as cut, with their depths in Å, are Si 0.0; Co 0.1; Si 0.4; Co 0.6", "rev-vdW-DF2": 2.61, "r²SCAN+rVV10": 2.82, "optB88-vdW": 2.38, "RPBE": 2.16}, {"member": "(310), ending 3, whose outer planes as cut, with their depths in Å, are Co 0.0; Si 0.3; Co 0.4; Co 0.5", "rev-vdW-DF2": 2.71, "r²SCAN+rVV10": 2.8, "optB88-vdW": 2.47, "RPBE": 2.22}, {"member": "(110), ending 4, whose outer planes as cut, with their depths in Å, are Co 0.0; CoSi 0.7; Si 1.2; Si 1.6", "rev-vdW-DF2": 2.76, "r²SCAN+rVV10": 2.86, "optB88-vdW": 2.53, "RPBE": 2.27}, {"member": "(100), ending 1, whose outer planes as cut, with their depths in Å, are Si 0.0; Co 0.1; Co 1.3; Si 1.4", "rev-vdW-DF2": 2.77, "r²SCAN+rVV10": 2.86, "optB88-vdW": 2.52, "RPBE": 2.31}, {"member": "(201), ending 2, whose outer planes as cut, with their depths in Å, are Co 0.0; Co 0.2; Si 0.3; Si 0.6", "rev-vdW-DF2": 2.8, "r²SCAN+rVV10": 2.87, "optB88-vdW": 2.56, "RPBE": 2.32}, {"member": "(201), ending 6, whose outer planes as cut, with their depths in Å, are Si 0.0; Si 0.3; Co 0.4; Co 0.6", "rev-vdW-DF2": 2.8, "r²SCAN+rVV10": 2.88, "optB88-vdW": 2.56, "RPBE": 2.35}, {"member": "(110), ending 2, whose outer planes as cut, with their depths in Å, are CoSi 0.0; Co 0.7; Co 0.9; CoSi 1.6", "rev-vdW-DF2": 2.85, "r²SCAN+rVV10": 2.79, "optB88-vdW": 2.58, "RPBE": 2.3}, {"member": "(301), ending 1, whose outer planes as cut, with their depths in Å, are Co 0.0; Co 0.1; Co 0.3; Si 0.6", "rev-vdW-DF2": 2.89, "r²SCAN+rVV10": 2.94, "optB88-vdW": 2.63, "RPBE": 2.38}, {"member": "(210), ending 1, whose outer planes as cut, with their depths in Å, are CoSi 0.0; CoSi 1.4; CoSi 1.6; Si 1.7", "rev-vdW-DF2": 2.91, "r²SCAN+rVV10": 3.0, "optB88-vdW": 2.66, "RPBE": 2.42}, {"member": "(201), ending 7, whose outer planes as cut, with their depths in Å, are Si 0.0; Co 0.2; Co 0.3; Co 0.8", "rev-vdW-DF2": 2.93, "r²SCAN+rVV10": 2.99, "optB88-vdW": 2.67, "RPBE": 2.43}, {"member": "(201), ending 1, whose outer planes as cut, with their depths in Å, are Co 0.0; Co 0.4; Co 0.6; Si 0.8", "rev-vdW-DF2": 2.95, "r²SCAN+rVV10": 2.95, "optB88-vdW": 2.69, "RPBE": 2.41}, {"member": "(210), ending 3, whose outer planes as cut, with their depths in Å, are Co 0.0; Si 0.1; Si 0.2; Co 0.3", "rev-vdW-DF2": 2.96, "r²SCAN+rVV10": 3.12, "optB88-vdW": 2.7, "RPBE": 2.47}, {"member": "(301), ending 5, whose outer planes as cut, with their depths in Å, are Co 0.0; Co 0.2; Co 0.3; Co 0.5", "rev-vdW-DF2": 2.99, "r²SCAN+rVV10": 2.96, "optB88-vdW": 2.72, "RPBE": 2.44}, {"member": "(110), ending 3, whose outer planes as cut, with their depths in Å, are Co 0.0; Co 0.2; CoSi 0.9; Si 1.5", "rev-vdW-DF2": 3.29, "r²SCAN+rVV10": 3.28, "optB88-vdW": 3.02, "RPBE": 2.76}, {"member": "(201), ending 8, whose outer planes as cut, with their depths in Å, are Co 0.0; Co 0.2; Co 0.6; Co 0.7", "rev-vdW-DF2": 3.3, "r²SCAN+rVV10": 3.21, "optB88-vdW": 3.01, "RPBE": 2.73}], "agreement": {"margin": 0.03, "all methods": {"on_each_member's_sign": {"agree": 29, "disagree": 0}, "on_each_pair's_order": {"agree": 358, "disagree": 6, "too_close_to_tell": 42}}, "r²SCAN+rVV10 against rev-vdW-DF2": {"on_each_member's_sign": {"agree": 29, "disagree": 0}, "on_each_pair's_order": {"agree": 361, "disagree": 6, "too_close_to_tell": 39}, "mean_difference": 0.121, "mean_absolute_difference_as_percent_of_the_mean_size": 5.1, "mean_absolute_difference_in_changes_between_members_as_percent_of_their_mean_size": 29.8}, "optB88-vdW against rev-vdW-DF2": {"on_each_member's_sign": {"agree": 29, "disagree": 0}, "on_each_pair's_order": {"agree": 375, "disagree": 0, "too_close_to_tell": 31}, "mean_difference": -0.237, "mean_absolute_difference_as_percent_of_the_mean_size": 9.0, "mean_absolute_difference_in_changes_between_members_as_percent_of_their_mean_size": 7.4}, "RPBE against rev-vdW-DF2": {"on_each_member's_sign": {"agree": 29, "disagree": 0}, "on_each_pair's_order": {"agree": 368, "disagree": 1, "too_close_to_tell": 37}, "mean_difference": -0.466, "mean_absolute_difference_as_percent_of_the_mean_size": 17.7, "mean_absolute_difference_in_changes_between_members_as_percent_of_their_mean_size": 16.0}}}]}